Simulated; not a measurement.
{"material": "P6₃/mmc Ta₂GaC(0001) on P-4m2 HgCdTe₂(100) [zincblende (110)]", "family": "metals on semiconductors and insulators", "design": {"substrate": "HgCdTe2", "film": "Ta2GaC", "fit": 1}, "method": "One abrupt interface between two stoichiometric slabs in vacuum, at 0 K, with the film strained to the substrate. Indices are on the axes of each space group's standard setting. Each crystal was relaxed beforehand in r²SCAN+rVV10 in VASP. The learned potential PET-MAD ranked its faces and endings, and with D3 chose the arrangement, and but for magnetic metals and some other magnets set the film's thinning and inner displacements and each slab's far face, which DFT holds as they are. r²SCAN+rVV10 in our DFT code (PAW, 480 eV, dipole correction) relaxed up to 6 Å on each side of the interface, and the same atoms of each slab alone, for up to three pairs of endings. The values are those of the pair with the highest work of separation less the cost of its two cuts, which is the potential's less what the bare slabs gain in DFT. Band edges are those of the unstrained bulk crystals in HSE06, plus any spin–orbit shift from r²SCAN in VASP, lined up by the atoms' potentials in each slab's middle, and followed to the interface along any field there.", "check_against_measurements": {"summary": "The barriers were compared with published measurements on 249 pairs, whatever face was measured and with a pair's two barriers related by its measured gap, and were 0.45 eV off for electrons and 0.53 for holes (root mean square), with the largest misses on wide gaps. Their differences between two substrates under one metal beat predicting none, though for electrons only narrowly without the gaps of over 5 eV, but those between two metals on one substrate didn't: they were 0.44 eV off against 0.38, though 70% of those measured at 0.2 eV or more had the right sign. The works were compared with those of 62 pairs, mostly from liquid drops on ceramics or glass and then raised by 28% (the median by which the solid metals' calculated surface energies exceed their liquids' measured surface tensions), and were 0.76 J/m² too high on average, most of all on nitrides, SiC and diamond, and their differences were worse than predicting none (1.04 against 0.54 J/m²). The dipole is unchecked. Where two metals' barriers were calculated to differ by 0.65 eV or more, the measured difference was typically a third of that, so a ranking of metals is the calculation's, and may not hold in real contacts. The 25 electron barriers that were calculated at 0.6 eV or less, with 1.5 eV or more for holes, were 0.5 eV too low on average. About a fifth of the library was added after this comparison: most of its magnets, ordered alloys and semimetals, every crystal of over 24 atoms, and those with Pr, Nd or a noble gas. Eleven electron barriers with those metals, seven of them Cr's, were then 0.77 eV off, or 0.43 without Cr on BN, which was 2.2 eV too low. Three more were stopped unfinished.", "properties": {"electron barrier": {"bar": "missed, with an error in a change of substrate of 0.63 eV, against a bar of 0.40 and 1.31 for predicting no change", "least_change_taken_as_resolved": "0.65 eV"}, "hole barrier": {"bar": "missed, with an error in a change of substrate of 0.80 eV, against a bar of 0.40 and 1.71 for predicting no change", "least_change_taken_as_resolved": "0.8 eV"}}, "failed": {"a barrier's change between two metals on one substrate": "an error of 0.44 eV, against a bar of 0.40 and 0.38 for predicting no change", "work of separation": "an error in a change of 1.04 J/m², against a bar of 0.45 and 0.54 for predicting no change"}}, "known_limit": "Against measurements of liquid metals on crystals with a gap, this method's works of separation did worse than predicting no change. They are those of ideal, clean faces, and can be many times the measured ones, above all on diamond, SiC and nitrides.", "warnings": ["Spin–orbit coupling may close or invert HgCdTe₂'s gap, which these edges don't allow for, so they may be out by a few tenths of an eV.", "Under this face, HgCdTe₂'s ordered cell has planes with unlike shares of Hg and Cd, where a random alloy's are alike. So its bare levels and the values belong to this ordering and ending, and needn't be the alloy's.", "HgCdTe₂ is a small ordered cell, which stands for a crystal whose mixed atoms are usually disordered. Its gap and band edges may differ from a random one's by a few tenths of an eV.", "Nothing tests how far the two crystals would react in time, or whether this interface could be grown. Other faces, endings or oxygen contents can give very different values."], "caution": "Some of these results are doubtful; see the notes after them.", "substrate": {"formula": "HgCdTe2", "space_group": "P-4m2", "lattice_lengths_A": [4.609, 4.609, 6.555], "face": "(100)", "cells_in_the_ending": 1, "outer_planes_before_relaxing": "HgTe, CdTe at 2.3 Å", "on_the_relaxed_bare_face": "each element's outermost atom lies at a depth of 0.0 Å for Te, 0.8 Å for Hg and 2.4 Å for Cd", "hse06_gap_eV": 0.43, "r2scan_rvv10_gap_without_spin_orbit_coupling_eV": 0.29, "spin_orbit_coupling_included": true, "bare_ionisation_energy_eV": 5.21, "bare_electron_affinity_eV": 4.77}, "film": {"formula": "Ta2GaC", "space_group": "P6_3/mmc", "lattice_lengths_A": [3.097, 3.097, 13.534], "face": "(0001)", "cells_in_the_ending": 1, "outer_planes_before_relaxing": "Ta, C at 1.2 Å, Ta at 2.5 Å", "on_the_relaxed_bare_face": "each element's outermost atom lies at a depth of 0.0 Å for Ta, 1.2 Å for C and 4.6 Å for Ga", "note": "The lattice lengths are the unstrained crystal's, and the bare levels the strained film's.", "bare_work_function_eV": 5.04}, "fit": "11 cells of Ta₂GaC(0001) on 3 of HgCdTe₂(100), with [5-4-10] along [011], in 90.6 Å² and 148 atoms; the film is strained by +2.6% and −3.3% in the plane and +0.3% along its normal", "values": {"electron_barrier_eV": -0.58, "hole_barrier_eV": 1.01, "work_of_separation_J_per_m2": 2.36, "shortest_distance_across_A": 2.72, "interface_dipole_eV": 0.85}, "standard_errors": {"electron_barrier_eV": 0.58, "hole_barrier_eV": 0.58, "interface_dipole_eV": 0.58}, "definitions": {"electron_barrier_eV": "The substrate's conduction edge less the Fermi level.", "hole_barrier_eV": "The Fermi level less the substrate's valence edge.", "work_of_separation_J_per_m2": "The energy to part the interface into two relaxed slabs, with the film still strained.", "shortest_distance_across_A": "The shortest distance between an atom of the substrate and one of the film.", "interface_dipole_eV": "How far joining raises the film's levels against the substrate's, from where a common vacuum level puts them.", "standard_errors": "Rough allowances for tied endings, a field in a slab, charge in r²SCAN's bands or a semimetal's gap on the k-mesh. They aren't statistical, and leave out the method's own error."}, "search": ["the learned potential PET-MAD, with D3's dispersion, relaxed 64 placings of 4 pairs of endings, and has a work of separation of 2.41 J/m² for this one", "HgCdTe₂ ends, before relaxing and in one cell of its face, in HgTe, CdTe at 2.3 Å", "Ta₂GaC ends, before relaxing and in one cell of its face, in Ta, C at 1.2 Å, Ta at 2.5 Å", "HgCdTe₂'s indices are on its ordered cell's axes, and its (100) is the (110) face of its parent zincblende"], "other_endings": ["in the same DFT with HgCdTe₂ ending in CdTe, HgTe at 2.3 Å, which ranks 0.25 J/m² behind: electron barrier −0.61 eV, hole barrier 1.05 eV, dipole +0.99 eV and work of separation 2.11 J/m², with a bare ionisation energy of 5.10 eV for HgCdTe₂ and Ta–Te nearest across (its joined cell's furthest atom, of Cd, moved 2.05 Å; less sure, for charge in r²SCAN's own bands, a negative barrier and a rearranged joined cell)", "in the same DFT with Ta₂GaC ending in Ga, Ta at 2.1 Å, which ranks 1.23 J/m² behind: electron barrier −0.42 eV, hole barrier 0.85 eV, dipole +0.25 eV and work of separation 1.28 J/m², with a bare work function of 4.60 eV for Ta₂GaC and Ga–Hg nearest across (its joined cell's furthest atom, of Hg, moved 1.32 Å; less sure, for charge in r²SCAN's own bands, a negative barrier and a rearranged joined cell)"], "bonding": "shortest distance across 2.72 Å (Ta–Te, the film's atom first); contacts within 1.17 times their covalent radii and 0.7 Å of both atoms' shortest: Ta–Te 9.9 per nm² at 2.72–2.97 Å, Ta–Hg 9.9 per nm² at 2.76–3.37 Å", "structure": {"cell_A": [[4.609, 6.555, 0.0], [-9.218, 6.555, 0.0], [0.0, 0.0, 50.4]], "symbols": "Cd Te Hg Te Cd Te Hg Te Cd Te Hg Te Cd Te Hg Te Cd Te Hg Te Cd Te Hg Te Cd Te Hg Te Cd Te Hg Te Cd Te Hg Te Cd Te Hg Te Cd Te Hg Te Cd Te Hg Te Cd Te Hg Te Cd Te Hg Te Cd Te Hg Te Ga Ta C Ta Ga Ta C Ta Ga Ta C Ta Ga Ta C Ta Ga Ta C Ta Ga Ta C Ta Ga Ta C Ta Ga Ta C Ta Ga Ta C Ta Ga Ta C Ta Ga Ta C Ta Ga Ta C Ta Ga Ta C Ta Ga Ta C Ta Ga Ta C Ta Ga Ta C Ta Ga Ta C Ta Ga Ta C Ta Ga Ta C Ta Ga Ta C Ta Ga Ta C Ta Ga Ta C Ta", "substrate_atoms": 60, "positions_from_the_learned_potential_A": [[-2.3, 9.4, 8.52], [-4.61, 8.07, 7.7], [-4.61, 6.68, 10.12], [-6.91, 4.98, 10.29], [-2.3, 9.83, 12.54], [-4.61, 8.2, 12.54], [-4.61, 6.56, 14.85], [-2.3, 11.46, 14.85], [-2.3, 9.83, 17.15], [-4.61, 8.2, 17.15], [-4.61, 6.56, 19.46], [-2.3, 11.46, 19.46], [-2.3, 9.83, 21.76], [-4.61, 8.2, 21.76], [-4.61, 6.56, 24.07], [-2.3, 11.46, 24.07], [-2.34, 9.86, 26.32], [-4.59, 8.18, 26.51], [-3.43, 7.44, 28.98], [-6.47, 5.04, 29.0], [-6.91, 9.4, 8.52], [0.0, 1.51, 7.7], [0.0, 0.12, 10.12], [2.31, 4.98, 10.29], [2.3, 3.28, 12.54], [-0.0, 1.65, 12.54], [0.0, 0.0, 14.85], [2.3, 4.91, 14.85], [2.3, 3.28, 17.15], [-0.0, 1.65, 17.15], [0.0, 0.0, 19.46], [2.3, 4.91, 19.46], [2.3, 3.28, 21.76], [-0.0, 1.65, 21.76], [0.0, 0.0, 24.07], [2.3, 4.91, 24.07], [-6.88, 9.83, 26.32], [-0.02, 1.71, 26.35], [0.56, 1.14, 28.96], [2.25, 4.56, 29.06], [-2.3, 2.85, 8.52], [0.0, 8.07, 7.7], [0.0, 6.68, 10.12], [-2.3, 4.98, 10.29], [-2.3, 3.28, 12.54], [0.0, 8.2, 12.54], [0.0, 6.56, 14.85], [-2.3, 4.91, 14.85], [-2.3, 3.28, 17.15], [0.0, 8.2, 17.15], [0.0, 6.56, 19.46], [-2.3, 4.91, 19.46], [-2.3, 3.28, 21.76], [0.0, 8.2, 21.76], [0.0, 6.56, 24.07], [-2.3, 4.91, 24.07], [-2.41, 3.18, 26.2], [-0.1, 8.15, 26.36], [-0.45, 7.18, 28.95], [-3.0, 3.75, 29.1], [-6.27, 5.1, 42.7], [-4.45, 5.3, 40.57], [-5.58, 6.68, 39.32], [-6.29, 5.08, 38.06], [-4.52, 5.24, 35.91], [-6.27, 5.08, 33.75], [-5.58, 6.67, 32.49], [-4.46, 5.29, 31.12], [-1.24, 8.68, 42.7], [0.57, 8.87, 40.57], [-5.16, 3.7, 39.32], [-1.26, 8.65, 38.06], [0.51, 8.82, 35.91], [-1.26, 8.68, 33.76], [-5.16, 3.71, 32.46], [0.59, 8.85, 31.28], [-3.75, 6.89, 42.7], [-1.94, 7.08, 40.57], [-3.07, 8.47, 39.32], [-3.77, 6.87, 38.06], [-2.01, 7.03, 35.91], [-3.79, 6.83, 33.75], [-3.08, 8.45, 32.54], [-1.93, 7.1, 31.32], [1.69, 7.48, 42.7], [-1.1, 1.13, 40.57], [-2.23, 2.51, 39.32], [1.67, 7.46, 38.06], [-1.17, 1.07, 35.91], [1.67, 7.47, 33.77], [-2.23, 2.53, 32.52], [-1.08, 1.14, 31.34], [-0.82, 5.7, 42.7], [0.99, 5.89, 40.57], [-0.14, 7.27, 39.32], [-0.84, 5.67, 38.06], [0.93, 5.84, 35.91], [-0.84, 5.68, 33.78], [-0.13, 7.28, 32.56], [0.99, 5.91, 31.26], [-3.33, 3.91, 42.7], [-1.52, 4.11, 40.57], [-2.65, 5.49, 39.32], [-3.35, 3.89, 38.06], [-1.59, 4.05, 35.91], [-3.38, 3.9, 33.76], [-2.65, 5.48, 32.5], [-1.48, 4.13, 31.33], [-4.59, 12.85, 42.7], [-7.39, 6.49, 40.57], [0.7, 1.32, 39.32], [-4.61, 12.83, 38.06], [-7.45, 6.43, 35.91], [-4.6, 12.82, 33.77], [0.7, 1.32, 32.54], [-7.4, 6.51, 31.25], [2.11, 4.5, 42.7], [-5.29, 11.26, 40.57], [2.8, 6.08, 39.32], [2.09, 4.48, 38.06], [-5.36, 11.2, 35.91], [2.1, 4.5, 33.78], [2.81, 6.08, 32.51], [-5.29, 11.26, 31.28], [-0.4, 2.72, 42.7], [1.41, 2.91, 40.57], [0.28, 4.29, 39.32], [-0.42, 2.7, 38.06], [1.35, 2.86, 35.91], [-0.42, 2.71, 33.78], [0.33, 4.31, 32.54], [1.41, 2.92, 31.25], [-4.17, 9.87, 42.7], [-2.36, 10.06, 40.57], [-3.49, 11.45, 39.32], [-4.19, 9.85, 38.06], [-2.42, 10.01, 35.91], [-4.19, 9.86, 33.77], [-3.46, 11.45, 32.5], [-2.38, 10.05, 31.27], [-6.68, 8.08, 42.7], [-4.87, 8.28, 40.57], [-6.0, 9.66, 39.32], [-6.71, 8.06, 38.06], [-4.94, 8.22, 35.91], [-6.72, 8.06, 33.76], [-6.01, 9.68, 32.51], [-4.88, 8.28, 31.34]], "relaxed_positions_A": [[-2.3, 9.4, 8.52], [-4.61, 8.07, 7.7], [-4.61, 6.68, 10.12], [-6.91, 4.98, 10.29], [-2.3, 9.83, 12.54], [-4.61, 8.2, 12.54], [-4.61, 6.56, 14.85], [-2.3, 11.46, 14.85], [-2.3, 9.83, 17.15], [-4.61, 8.2, 17.15], [-4.61, 6.56, 19.46], [-2.3, 11.46, 19.46], [-2.3, 9.83, 21.76], [-4.61, 8.2, 21.76], [-4.61, 6.56, 24.07], [-2.3, 11.46, 24.07], [-2.34, 9.88, 26.42], [-4.6, 8.2, 26.47], [-3.35, 7.52, 28.93], [-6.49, 5.05, 28.97], [-6.91, 9.4, 8.52], [0.0, 1.51, 7.7], [0.0, 0.12, 10.12], [2.31, 4.98, 10.29], [2.3, 3.28, 12.54], [0.0, 1.65, 12.54], [0.0, 0.0, 14.85], [2.3, 4.91, 14.85], [2.3, 3.28, 17.15], [0.0, 1.65, 17.15], [0.0, 0.0, 19.46], [2.3, 4.91, 19.46], [2.3, 3.28, 21.76], [0.0, 1.65, 21.76], [0.0, 0.0, 24.07], [2.3, 4.91, 24.07], [-6.9, 9.84, 26.37], [-0.02, 1.68, 26.33], [0.63, 1.23, 28.99], [2.21, 4.56, 29.03], [-2.3, 2.85, 8.52], [0.0, 8.07, 7.7], [0.0, 6.68, 10.12], [-2.3, 4.98, 10.29], [-2.3, 3.28, 12.54], [0.0, 8.2, 12.54], [0.0, 6.56, 14.85], [-2.3, 4.91, 14.85], [-2.3, 3.28, 17.15], [0.0, 8.2, 17.15], [0.0, 6.56, 19.46], [-2.3, 4.91, 19.46], [-2.3, 3.28, 21.76], [0.0, 8.2, 21.76], [0.0, 6.56, 24.07], [-2.3, 4.91, 24.07], [-2.4, 3.17, 26.25], [-0.1, 8.15, 26.33], [-0.29, 7.18, 28.96], [-3.01, 3.81, 29.07], [-6.27, 5.08, 42.67], [-4.45, 5.28, 40.54], [-5.58, 6.66, 39.29], [-6.29, 5.06, 38.03], [-4.52, 5.22, 35.88], [-6.28, 5.06, 33.7], [-5.59, 6.65, 32.44], [-4.48, 5.25, 31.15], [-1.24, 8.66, 42.67], [0.57, 8.85, 40.54], [-5.17, 3.68, 39.29], [-1.26, 8.64, 38.03], [0.51, 8.8, 35.88], [-1.28, 8.64, 33.71], [-5.17, 3.68, 32.42], [0.6, 8.83, 31.28], [-3.75, 6.87, 42.67], [-1.94, 7.07, 40.54], [-3.07, 8.45, 39.29], [-3.77, 6.85, 38.03], [-2.01, 7.01, 35.88], [-3.8, 6.82, 33.69], [-3.08, 8.42, 32.49], [-1.93, 7.08, 31.25], [1.69, 7.47, 42.67], [-1.1, 1.11, 40.54], [-2.23, 2.49, 39.29], [1.67, 7.44, 38.03], [-1.17, 1.05, 35.88], [1.66, 7.44, 33.72], [-2.24, 2.5, 32.48], [-1.09, 1.1, 31.31], [-0.82, 5.68, 42.67], [0.99, 5.88, 40.54], [-0.14, 7.26, 39.29], [-0.84, 5.66, 38.03], [0.93, 5.82, 35.88], [-0.85, 5.66, 33.72], [-0.14, 7.25, 32.49], [0.99, 5.88, 31.25], [-3.33, 3.89, 42.67], [-1.52, 4.09, 40.54], [-2.65, 5.47, 39.29], [-3.36, 3.87, 38.03], [-1.59, 4.03, 35.88], [-3.38, 3.88, 33.71], [-2.66, 5.46, 32.43], [-1.5, 4.07, 31.31], [-4.59, 12.83, 42.67], [-7.39, 6.47, 40.54], [0.7, 1.3, 39.29], [-4.61, 12.81, 38.03], [-7.45, 6.42, 35.88], [-4.61, 12.79, 33.72], [0.69, 1.29, 32.49], [-7.4, 6.48, 31.24], [2.11, 4.49, 42.67], [-5.29, 11.24, 40.54], [2.8, 6.06, 39.29], [2.09, 4.47, 38.03], [-5.36, 11.18, 35.88], [2.09, 4.46, 33.72], [2.79, 6.05, 32.47], [-5.3, 11.22, 31.26], [-0.4, 2.7, 42.67], [1.41, 2.9, 40.54], [0.28, 4.28, 39.29], [-0.42, 2.68, 38.03], [1.35, 2.84, 35.88], [-0.43, 2.68, 33.73], [0.31, 4.28, 32.49], [1.41, 2.88, 31.25], [-4.17, 9.85, 42.67], [-2.36, 10.05, 40.54], [-3.49, 11.43, 39.29], [-4.19, 9.83, 38.03], [-2.43, 9.99, 35.88], [-4.19, 9.83, 33.72], [-3.47, 11.42, 32.45], [-2.39, 10.01, 31.24], [-6.69, 8.06, 42.67], [-4.87, 8.26, 40.54], [-6.0, 9.64, 39.29], [-6.71, 8.04, 38.03], [-4.94, 8.2, 35.88], [-6.72, 8.04, 33.72], [-6.02, 9.65, 32.47], [-4.87, 8.27, 31.31]], "largest_force_eV_per_A": 0.064}, "notes_on_the_results": {"warnings": ["The Fermi level has reached r²SCAN's own conduction band, whose carriers hold it back, so the barriers are less sure. The edges are read just behind the relaxed atoms.", "A negative barrier's size isn't reliable, since the edges were corrected after the charge had settled, and the k-mesh misses the band's extremum. It means that there is little or no barrier, and that the other is about the gap.", "The joined cell has rearranged, moving an atom of Hg in HgCdTe₂ by 1.6 Å, and another search could end elsewhere.", "The crystals have begun to react or mix, and the values include that. These atoms have lost at least half of their shortest bonds to their own crystal, and are bonded to the other: 1 Hg of HgCdTe₂ (from Te to Ta) and 1 Te of HgCdTe₂ (from Hg to Ta)."]}, "run_times": ["structure search with the learned potential PET-MAD and D3 (148 atoms): 242 s on 16 vCPUs (AMD EPYC).", "r²SCAN+rVV10 potentials and edges of a bulk crystal in our DFT code (4 atoms): 4 s on 16 vCPUs (AMD EPYC).", "HSE06 band edges of a bulk crystal in our DFT code (4 atoms): 8 s on 16 vCPUs (AMD EPYC).", "r²SCAN+rVV10 relaxation of a slab in our DFT code, 7 runs (60 to 148 atoms): 43 to 841 s each on 16 vCPUs (Intel Xeon).", "r²SCAN+rVV10 single point of a slab in our DFT code, 3 runs (148 atoms): 242 to 361 s each on 60 vCPUs (AMD EPYC, Intel Xeon).", "r²SCAN+rVV10 single point of a slab in our DFT code, 4 runs (60 to 88 atoms): 144 to 188 s each on 16 vCPUs (Intel Xeon)."]}